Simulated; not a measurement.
{"material": "amorphous Sr₃₉Si₃₂Al₂₉ oxide", "family": "silicate, aluminate and oxynitride glasses", "design": {"Al": 29, "Mg": 0, "Sr": 39, "La": 0, "Y": 0, "Sc": 0, "Ta": 0, "Ti": 0, "nitrogen": 0}, "nominal_atomic_percent": {"Sr": 15.82, "Si": 12.98, "Al": 11.77, "O": 59.43}, "method": "One small cell of this glass, which a learned potential quenched from the melt. r²SCAN in the DFT code relaxed the atoms without spin, in a cell whose volume the potential had set, and HSE06 was run on the result. A gap lies between a cell's highest filled and lowest empty levels at Γ, so tail and defect states count. The formation energy is from the elements' crystals and O₂ and N₂ molecules, with no correction. The quench is many orders of magnitude faster than any real melt's, and the glass has no hydrogen or pores, so a deposited film may be denser or lighter. This composition may crystallise or unmix when it is really melted.", "check_against_measurements": "None of these values has been checked against measurements.", "atoms_in_the_cell": {"Al": 10, "O": 48, "Si": 10, "Sr": 13}, "shows_crystalline_order": false, "formation_energy_ev_per_atom": -3.169, "r2scan_gap_ev": 4.275, "hse06_gap_ev": 5.336, "relaxation": {"converged": true, "steps": 5, "energy_change_ev": -0.081, "largest_force_left_ev_per_angstrom": 0.048}, "structure_from_the_learned_potential": {"cubic_cell_side_angstrom": 10.593, "positions_angstrom": {"Al": [[3.659, 7.2, 4.296], [4.83, 9.75, 3.525], [7.655, 0.841, 6.602], [2.678, 9.486, 5.997], [0.656, 3.957, 9.041], [6.944, 4.598, 3.219], [2.804, 5.736, 9.864], [3.576, 8.52, 9.069], [8.518, 1.855, 3.84], [4.718, 0.547, 8.1]], "O": [[6.788, 4.766, 4.967], [3.56, 6.023, 0.852], [4.102, 9.996, 5.111], [5.946, 0.633, 6.878], [0.7, 3.909, 7.286], [8.014, 1.638, 10.398], [0.608, 0.312, 10.184], [4.367, 4.227, 5.954], [4.195, 2.275, 10.381], [5.242, 8.227, 9.528], [4.717, 0.659, 2.691], [7.73, 2.045, 5.36], [7.018, 5.777, 10.115], [8.971, 8.202, 3.867], [2.51, 9.124, 10.336], [1.083, 5.4, 9.913], [5.62, 0.117, 9.532], [2.195, 2.06, 4.118], [2.777, 3.709, 1.955], [8.768, 1.568, 7.827], [10.264, 1.904, 4.222], [9.677, 3.465, 9.581], [6.192, 5.726, 7.388], [7.201, 9.13, 0.475], [3.634, 9.667, 7.661], [3.531, 4.436, 8.906], [3.595, 1.871, 7.861], [7.907, 6.018, 2.723], [8.329, 0.191, 3.218], [10.486, 6.439, 2.414], [4.052, 8.264, 2.947], [0.76, 9.213, 8.178], [5.319, 4.785, 2.436], [1.319, 0.021, 5.602], [2.989, 6.975, 8.656], [8.697, 5.922, 8.086], [7.734, 3.072, 2.826], [9.722, 5.773, 4.812], [7.492, 9.071, 8.354], [2.987, 5.805, 3.44], [7.34, 3.641, 8.51], [6.444, 9.097, 3.968], [10.584, 8.385, 0.104], [1.754, 2.667, 9.546], [1.01, 10.532, 2.887], [8.207, 9.884, 5.76], [2.459, 7.823, 5.436], [4.976, 6.697, 5.346]], "Si": [[7.998, 9.496, 4.162], [6.502, 9.313, 9.623], [7.262, 5.323, 8.606], [1.05, 0.917, 4.195], [0.94, 9.363, 9.791], [3.692, 4.992, 2.152], [9.275, 6.592, 3.49], [3.345, 2.857, 9.175], [5.573, 5.264, 5.917], [8.419, 2.532, 9.156]], "Sr": [[6.063, 1.834, 1.094], [0.972, 4.181, 3.526], [9.451, 8.086, 7.194], [2.507, 1.351, 1.303], [5.907, 7.138, 1.189], [5.867, 8.647, 6.532], [0.778, 1.161, 7.809], [1.623, 8.166, 2.063], [9.484, 6.177, 0.118], [8.977, 4.063, 6.362], [9.223, 10.398, 0.927], [2.488, 5.533, 6.793], [4.468, 1.971, 5.033]]}}, "structure_relaxed_by_dft": {"cubic_cell_side_angstrom": 10.593, "positions_angstrom": {"Al": [[3.647, 7.21, 4.312], [4.812, 9.747, 3.528], [7.665, 0.83, 6.627], [2.664, 9.481, 6.014], [0.68, 3.964, 9.021], [6.929, 4.596, 3.226], [2.835, 5.727, 9.879], [3.58, 8.527, 9.082], [8.503, 1.848, 3.855], [4.735, 0.558, 8.086]], "O": [[6.799, 4.772, 4.974], [3.567, 6.045, 0.876], [4.076, 9.986, 5.109], [5.95, 0.614, 6.847], [0.719, 3.926, 7.267], [8.056, 1.645, 10.405], [0.583, 0.313, 10.162], [4.37, 4.21, 5.932], [4.201, 2.295, 10.421], [5.253, 8.251, 9.542], [4.716, 0.643, 2.682], [7.76, 2.034, 5.39], [7.016, 5.774, 10.108], [8.937, 8.195, 3.844], [2.497, 9.143, 10.332], [1.106, 5.4, 9.909], [5.626, 0.153, 9.528], [2.203, 2.009, 4.047], [2.753, 3.744, 1.956], [8.786, 1.554, 7.842], [10.269, 1.889, 4.169], [9.694, 3.483, 9.545], [6.167, 5.694, 7.396], [7.174, 9.179, 0.503], [3.65, 9.666, 7.663], [3.544, 4.428, 8.911], [3.61, 1.879, 7.878], [7.874, 6.019, 2.694], [8.306, 0.189, 3.225], [10.453, 6.471, 2.388], [4.046, 8.257, 2.953], [0.808, 9.214, 8.156], [5.293, 4.793, 2.474], [1.319, 0.029, 5.592], [3.003, 6.974, 8.673], [8.673, 5.941, 8.074], [7.72, 3.068, 2.843], [9.69, 5.734, 4.753], [7.493, 9.123, 8.385], [2.964, 5.814, 3.464], [7.354, 3.633, 8.508], [6.43, 9.104, 4.003], [10.564, 8.393, 0.046], [1.767, 2.668, 9.544], [0.997, 10.483, 2.876], [8.222, 9.867, 5.771], [2.444, 7.815, 5.462], [4.968, 6.688, 5.35]], "Si": [[7.985, 9.496, 4.171], [6.495, 9.352, 9.646], [7.252, 5.316, 8.604], [1.049, 0.885, 4.164], [0.938, 9.38, 9.772], [3.677, 5.011, 2.174], [9.242, 6.586, 3.46], [3.36, 2.848, 9.202], [5.57, 5.253, 5.912], [8.441, 2.532, 9.155]], "Sr": [[6.084, 1.759, 1.064], [0.973, 4.167, 3.548], [9.445, 8.129, 7.274], [2.528, 1.356, 1.349], [5.908, 7.139, 1.176], [5.878, 8.642, 6.54], [0.778, 1.182, 7.803], [1.627, 8.148, 2.023], [9.489, 6.148, 0.093], [8.986, 4.084, 6.361], [9.245, 10.404, 0.932], [2.528, 5.52, 6.816], [4.48, 1.957, 5.016]]}}, "run_times": ["a learned potential's quench at 7 K/ps in LAMMPS, 4 melts to a run, 4 runs (397 to 404 atoms): 2,195 to 2,244 s each on 4 vCPUs (AMD EPYC).", "a learned potential's quench of 6 small cells in LAMMPS (81 atoms): 130 s on 4 vCPUs (AMD EPYC).", "r²SCAN relaxation, 6 runs (79 to 84 atoms): 24 to 47 s each on 16 vCPUs (AMD EPYC, Intel Xeon).", "r²SCAN single point, 6 runs (79 to 84 atoms): 6 to 15 s each on 16 vCPUs (AMD EPYC, Intel Xeon).", "HSE06 single point, 6 runs (79 to 84 atoms): 13 to 34 s each on 16 vCPUs (AMD EPYC, Intel Xeon)."]}